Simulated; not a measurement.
{"subject": "Diffusion of O along the Σ13 (431)[-111] symmetric tilt boundary of W (bcc)", "series": ["Solutes and the host's own atoms diffusing along the Σ13 (431)[-111] symmetric tilt boundary of W (bcc), in which the moving element changes", "Diffusion of O along grain boundaries of W (bcc), in which the boundary changes", "Diffusion of O along the Σ13 (431)[-111] symmetric tilt boundary of metals, in which the host changes"], "method": "Plane-wave PAW r²SCAN, at a cutoff of 540 eV, with no spin–orbit coupling, zero-point energy, tunnelling or entropy. The periodic cell has 160 sites and one defect, 10.4 Å from its images. Its size is fixed, as are the atoms at its second boundary, 12.7 Å away. The perfect crystal's cell has 128 sites, and meshes that are about as dense. A learned potential proposed the defect's forms and the hops between them, some of several atoms at once, within about 4.5 Å of the boundary. An optimiser of ours then relaxed on r²SCAN's forces the forms that might be lowest, and the forms and saddles of the lowest routes, aiming at 0.03 eV/Å, on 4 k-points and with a Gaussian smearing of 0.25 eV. Those runs had no spin. Hops in which atoms pass from site to site in a ring round the cell were left out. Each relaxed hop was traced from end to end, in steps that move no atom by more than about 1 Å, so a short one may have no points but its ends and its top. No frequencies were calculated. Each energy is a single point on 24 k-points, with a search for lower electronic states, extrapolated from a smearing of 0.15 eV. There the program solves a few k-points and interpolates to the rest, and the search's trials take a coarser mesh. The other methods are such single points on r²SCAN's deciding structures, on 24 k-points, scaled to their own volume of W: PBEsol (510 eV, lengths × 0.9952) and RPBE (510 eV, lengths × 1.0091). Lengths, charges and moments are r²SCAN's. A route is a chain of hops that carries O on without end, at least partly along the named direction, and its migration barrier is its highest point over that defect's lowest form. Each activation energy counts from the lowest state in its own cell, so where the boundary binds the mover it can have a higher one than the crystal and still carry more. An activation energy adds the cost of forming that defect from the lowest state of O in the same cell, with the host's atoms taken from or given to the perfect crystal. O was made to travel only as an interstitial.", "known_errors": "In random cases without a gap, a second search, twice as hard and on another potential, changed the easiest direction's value by 0.03 eV on average (2% of the mean value), and by over 0.1 eV in 4 of 32, and the other direction's by 0.02 eV on average (1% of the mean value), and by over 0.1 eV in 3 of 32. In tests, mostly of metals' grain boundaries, a new search in a cell of about twice the area changed the easiest direction's value by 0.15 eV on average (8% of the mean value), and by over 0.1 eV in 7 of 12, and the other direction's by 0.13 eV on average (6% of the mean value), and by over 0.1 eV in 3 of 11. One ordered boundary or interface at 0 K isn't a real one, which is more disordered and has many routes.", "lab_check": "This sort missed its lab check, of activation energies in metals. Differences between guests in one metal were off by 0.41 eV, or 148% of their measured size. Differences between metals' self-diffusion were off by 0.50 eV, or 54% of their measured size. Most guests' measurements are of the triple product, which includes segregation, and were compared with the route's top over the guest in the perfect crystal. The median of three of our higher-energy boundaries stood for a polycrystal. Each was taken in its easiest direction, though a real polycrystal needs the harder ones too.", "clean_boundary": {"method": "r²SCAN", "crystal": "bcc", "sigma": 13, "disorientation_deg": 27.8, "energy_J_m2": 2.544, "excess_volume_A": 0.31, "work_of_separation_J_m2": 5.02, "roomiest_hole_radius_A": 2.1, "roomiest_hole_radius_in_the_bulk_A": 1.77, "repeat_in_coincidence_cells": 1, "found_by": "A search of 2,739 trials on interatomic potentials, ranked by the learned PET-MAD, varied the grains' slide, the boundary's number of atoms and its repeat, at the crystal's composition. r²SCAN relaxed the lowest candidates, and this is the lowest of those that ended soundly, or the simplest that ties with it."}, "in_the_perfect_crystal": [{"defect": "O on a site", "searched": {"PET-MAD": {"starts": 5, "forms": 1}, "r²SCAN": {"forms": 1}}, "forms": [{"form": "A", "O": {"neighbours_A": {"W": [2.05, 2.21, 2.21, 2.21, 2.21]}, "next_atom_beyond_those_A": 3.44, "Voronoi_volume_A3": 13.7, "from_the_nearest_W_site_A": 1.29, "Bader_charge_e": -1.23}, "over_the_lowest_form_eV": {"r²SCAN": 0.0}}], "lowest_form_over_the_lowest_state_of_O_here_eV": {"r²SCAN": 0.28, "PBEsol": 0.25, "RPBE": 0.18}}, {"defect": "O as an interstitial", "searched": {"PET-MAD": {"starts": 22, "forms": 2, "paths": 61}, "r²SCAN": {"forms": 1, "paths": 6, "further_tops_looked_at": 6}}, "forms": [{"form": "A", "O": {"neighbours_A": {"W": [1.95, 1.95, 1.95, 1.96]}, "next_atom_beyond_those_A": 2.91, "Voronoi_volume_A3": 10.2, "Bader_charge_e": -1.31}, "over_the_lowest_form_eV": {"r²SCAN": 0.0}}], "lowest_form_over_the_lowest_state_of_O_here_eV": {"r²SCAN": 0.0, "PBEsol": 0.0, "RPBE": 0.0}, "main_hops": [{"hop": 1, "between_forms": ["A", "A"], "atoms_that_move_A": [["O", 1.12]], "O_at_the_top": {"neighbours_A": {"W": [1.92, 1.92, 2.01, 2.27, 2.28]}, "next_atom_beyond_those_A": 2.69, "Voronoi_volume_A3": 10.0, "Bader_charge_e": -1.32}, "top_over_its_two_ends_eV": {"r²SCAN": [0.17, 0.17]}, "top_over_the_lowest_form_eV": {"r²SCAN": 0.17}}], "lowest_route_in_any_direction": {"hops_in_a_repeat": 3, "repeat_A": 2.74, "highest_hop": 1, "migration_barrier_eV": {"r²SCAN": 0.17, "PBEsol": 0.2, "RPBE": 0.21}}}], "at_the_boundary": [{"defect": "O on a site", "searched": {"PET-MAD": {"starts": 23, "forms": 8}, "r²SCAN": {"forms": 2}}, "forms": [{"form": "A", "O": {"height_A": 0.62, "neighbours_A": {"W": [2.09, 2.1, 2.14, 2.27, 2.31]}, "next_atom_beyond_those_A": 3.45, "Voronoi_volume_A3": 13.5, "from_the_nearest_W_site_A": 1.45, "Bader_charge_e": -1.28}, "over_the_lowest_form_eV": {"r²SCAN": 0.0}}], "lowest_form_over_the_lowest_state_of_O_here_eV": {"r²SCAN": 0.99, "PBEsol": 0.97, "RPBE": 0.9}}, {"defect": "O as an interstitial", "searched": {"PET-MAD": {"starts": 105, "forms": 30, "paths": 180}, "r²SCAN": {"forms": 6, "paths": 7, "further_tops_looked_at": 2}}, "forms": [{"form": "A", "O": {"height_A": 0.78, "neighbours_A": {"W": [2.08, 2.11, 2.11, 2.15, 2.17]}, "next_atom_beyond_those_A": 3.09, "Voronoi_volume_A3": 12.0, "Bader_charge_e": -1.28}, "over_the_lowest_form_eV": {"r²SCAN": 0.0}}, {"form": "B", "O": {"height_A": 0.39, "neighbours_A": {"W": [2.05, 2.17, 2.23, 2.25, 2.3]}, "next_atom_beyond_those_A": 2.67, "Voronoi_volume_A3": 12.1, "Bader_charge_e": -1.26}, "over_the_lowest_form_eV": {"r²SCAN": 0.39}}, {"form": "C", "O": {"height_A": 0.06, "neighbours_A": {"W": [2.05, 2.07, 2.1, 2.23, 2.24]}, "next_atom_beyond_those_A": 3.02, "Voronoi_volume_A3": 11.7, "Bader_charge_e": -1.27}, "over_the_lowest_form_eV": {"r²SCAN": 0.63}}, {"form": "D", "O": {"height_A": 1.2, "neighbours_A": {"W": [2.02, 2.07, 2.16, 2.22, 2.32]}, "next_atom_beyond_those_A": 2.83, "Voronoi_volume_A3": 11.7, "Bader_charge_e": -1.28}, "host_atoms_well_off_their_sites": 1, "over_the_lowest_form_eV": {"r²SCAN": 0.89}}, {"form": "E", "O": {"height_A": 1.7, "neighbours_A": {"W": [2.05, 2.09, 2.13, 2.25, 2.31, 2.54]}, "next_atom_beyond_those_A": 3.42, "Voronoi_volume_A3": 11.6, "Bader_charge_e": -1.3}, "host_atoms_well_off_their_sites": 1, "over_the_lowest_form_eV": {"r²SCAN": 0.95}}, {"form": "F", "O": {"height_A": 0.7, "neighbours_A": {"W": [1.97, 1.99, 2.07, 2.11, 2.26]}, "next_atom_beyond_those_A": 3.1, "Voronoi_volume_A3": 11.0, "Bader_charge_e": -1.31}, "over_the_lowest_form_eV": {"r²SCAN": 1.31}}], "lowest_form_over_the_lowest_state_of_O_here_eV": {"r²SCAN": 0.0, "PBEsol": 0.0, "RPBE": 0.0}, "main_hops": [{"hop": 1, "between_forms": ["A", "B"], "atoms_that_move_A": [["O", 1.09]], "O_at_the_top": {"height_A": 0.55, "neighbours_A": {"W": [2.04, 2.09, 2.16, 2.17]}, "next_atom_beyond_those_A": 2.69, "Voronoi_volume_A3": 12.5, "Bader_charge_e": -1.25}, "top_over_its_two_ends_eV": {"r²SCAN": [0.53, 0.14]}, "top_over_the_lowest_form_eV": {"r²SCAN": 0.53}}, {"hop": 2, "between_forms": ["A", "B"], "atoms_that_move_A": [["O", 1.93]], "O_at_the_top": {"height_A": 0.16, "neighbours_A": {"W": [2.03, 2.04, 2.05, 2.12]}, "next_atom_beyond_those_A": 2.82, "Voronoi_volume_A3": 12.1, "Bader_charge_e": -1.26}, "top_over_its_two_ends_eV": {"r²SCAN": [0.89, 0.5]}, "top_over_the_lowest_form_eV": {"r²SCAN": 0.89}}, {"hop": 3, "between_forms": ["E", "D"], "atoms_that_move_A": [["O", 1.49]], "O_at_the_top": {"height_A": 1.59, "neighbours_A": {"W": [1.99, 2.08, 2.09]}, "next_atom_beyond_those_A": 2.4, "Voronoi_volume_A3": 12.2, "Bader_charge_e": -1.25}, "top_over_its_two_ends_eV": {"r²SCAN": [0.17, 0.23]}, "top_over_the_lowest_form_eV": {"r²SCAN": 1.12}}, {"hop": 4, "between_forms": ["C", "E"], "atoms_that_move_A": [["O", 1.95], ["W", 0.97]], "O_at_the_top": {"height_A": 1.06, "neighbours_A": {"W": [1.98, 2.01, 2.08, 2.09]}, "next_atom_beyond_those_A": 2.61, "Voronoi_volume_A3": 11.8, "Bader_charge_e": -1.29}, "top_over_its_two_ends_eV": {"r²SCAN": [0.64, 0.33]}, "top_over_the_lowest_form_eV": {"r²SCAN": 1.27}}, {"hop": 5, "between_forms": ["F", "D"], "atoms_that_move_A": [["O", 1.48]], "O_at_the_top": {"height_A": 0.99, "neighbours_A": {"W": [2.03, 2.03, 2.04, 2.15]}, "next_atom_beyond_those_A": 2.57, "Voronoi_volume_A3": 11.3, "Bader_charge_e": -1.29}, "top_over_its_two_ends_eV": {"r²SCAN": [0.28, 0.7]}, "top_over_the_lowest_form_eV": {"r²SCAN": 1.59}}, {"hop": 6, "between_forms": ["F", "A"], "atoms_that_move_A": [["O", 1.98]], "O_at_the_top": {"height_A": 0.57, "neighbours_A": {"W": [1.92, 1.94, 2.09, 2.12]}, "next_atom_beyond_those_A": 2.6, "Voronoi_volume_A3": 11.5, "Bader_charge_e": -1.31}, "top_over_its_two_ends_eV": {"r²SCAN": [0.38, 1.68]}, "top_over_the_lowest_form_eV": {"r²SCAN": 1.68}}], "lowest_route_along_[-111]": {"hops_in_a_repeat": 2, "repeat_A": {"[-111]": 2.74, "[2-57]": 0.0}, "highest_hop": 2, "migration_barrier_eV": {"r²SCAN": 0.89, "PBEsol": 0.83, "RPBE": 0.76}}, "lowest_route_along_[2-57]": {"hops_in_a_repeat": 10, "repeat_A": {"[-111]": 4.57, "[2-57]": 9.33}, "highest_hop": 6, "migration_barrier_eV": {"r²SCAN": 1.68, "PBEsol": 1.74, "RPBE": 1.56}}}], "result": {"in the perfect crystal": {"carried_in_r²SCAN_by": "O as an interstitial", "activation_energy_eV": {"r²SCAN": 0.17, "PBEsol": 0.2, "RPBE": 0.21}}, "along [-111]": {"carried_in_r²SCAN_by": "O as an interstitial", "activation_energy_eV": {"r²SCAN": 0.89, "PBEsol": 0.83, "RPBE": 0.76}}, "along [2-57]": {"carried_in_r²SCAN_by": "O as an interstitial", "activation_energy_eV": {"r²SCAN": 1.68, "PBEsol": 1.74, "RPBE": 1.56}}, "segregation_energy_eV_negative_if_bound": {"r²SCAN": -3.07, "PBEsol": -2.9, "RPBE": -2.78}, "easiest_top_over_the_lowest_state_in_the_perfect_crystal_eV": {"r²SCAN": -2.18, "PBEsol": -2.07, "RPBE": -2.02}, "easiest_direction_less_the_perfect_crystal_eV": {"r²SCAN": 0.72, "PBEsol": 0.63, "RPBE": 0.55}, "agreement": "The methods agree on the sign. In r²SCAN, PBEsol and RPBE the activation energy is higher along the boundary. They span 0.17 eV, or 24% of the largest.", "with_the_segregation_energy_counted": {"about": "That difference plus the segregation energy is the change in the activation energy of the flux of O, while it's dilute and in equilibrium with the perfect crystal. A strongly bound one soon fills its sites, and then gains less.", "easiest_direction_less_the_perfect_crystal_eV": {"r²SCAN": -2.35, "PBEsol": -2.28, "RPBE": -2.23}, "agreement": "The methods agree on the sign. In r²SCAN, PBEsol and RPBE that flux has a lower activation energy along the boundary. They span 0.12 eV, or 5% of the largest."}, "log10_rates": {"about": "The common logarithm of (kT/h) exp(−E/kT), per second, with that activation energy as E. The prefactor is assumed, and entropies and correlation are left out, so it may be off by a few powers of ten.", "at_100_C": {"easiest direction": {"r²SCAN": 0.9, "PBEsol": 1.7, "RPBE": 2.6, "spread": 1.7}, "perfect crystal": {"r²SCAN": 10.6, "PBEsol": 10.2, "RPBE": 10.1, "spread": 0.5}}, "at_400_C": {"easiest direction": {"r²SCAN": 6.5, "PBEsol": 6.9, "RPBE": 7.5, "spread": 1.0}, "perfect crystal": {"r²SCAN": 11.9, "PBEsol": 11.6, "RPBE": 11.6, "spread": 0.3}}}}, "structures": {"of": "O as an interstitial, at the boundary, relaxed in r²SCAN", "cell_A": [[10.9777, 0.0, 0.0], [-4.574, 9.3292, 0.0], [0.0, 0.0, 25.4764]], "boundary_at_z_A": 12.74, "symbols": "W W W W W W W W W W W W W W W W W W W W W W W W W W W W W W W W W W W W W W W W W W W W W W W W W W W W W W W W W W W W W W W W W W W W W W W W W W W W W W W W W W W W W W W W W W W W W W W W W W W W W W W W W W W W W W W W W W W W W W W W W W W W W W W W W W W W W W W W W W W W W W W W W W W W W W W W W W W W W W W W O", "lowest_form_A": [[3.29, 6.34, 0.62], [2.52, 8.93, 0.95], [0.81, 2.22, 1.76], [1.27, 6.88, 23.72], [2.06, 4.26, 24.53], [2.83, 1.67, 24.85], [6.03, 6.34, 0.62], [5.27, 8.93, 0.95], [3.55, 2.22, 1.76], [4.01, 6.88, 23.72], [4.81, 4.26, 24.53], [5.58, 1.67, 24.85], [8.78, 6.34, 0.62], [8.01, 8.93, 0.95], [6.3, 2.22, 1.76], [6.76, 6.88, 23.72], [7.55, 4.26, 24.53], [8.32, 1.67, 24.85], [11.52, 6.34, 0.62], [10.76, 8.93, 0.95], [9.04, 2.22, 1.76], [9.5, 6.88, 23.72], [10.3, 4.26, 24.53], [11.06, 1.67, 24.85], [2.47, 4.64, 2.36], [1.57, 7.2, 2.97], [2.53, 0.36, 3.51], [1.61, 2.88, 4.22], [0.68, 5.4, 4.82], [2.51, 7.91, 5.43], [0.7, 1.08, 6.03], [2.51, 3.62, 6.69], [1.62, 6.12, 7.3], [3.44, 8.63, 7.9], [1.6, 1.83, 8.5], [0.68, 4.35, 9.21], [2.55, 6.82, 9.76], [0.76, 0.05, 10.35], [2.45, 2.48, 10.97], [1.61, 5.09, 11.81], [0.84, 7.68, 12.12], [0.34, 2.93, 13.37], [1.13, 0.31, 13.82], [2.85, 7.08, 14.5], [1.17, 4.66, 15.1], [2.08, 2.11, 15.72], [1.12, 8.96, 16.26], [2.05, 6.44, 16.96], [2.97, 3.92, 17.58], [1.15, 1.41, 18.18], [2.96, 8.24, 18.78], [1.15, 5.71, 19.44], [2.04, 3.22, 20.05], [0.22, 0.71, 20.65], [2.06, 7.52, 21.26], [2.99, 5.0, 21.97], [1.11, 2.52, 22.5], [2.93, 9.3, 23.11], [5.21, 4.64, 2.37], [4.32, 7.2, 2.97], [5.28, 0.36, 3.51], [4.35, 2.88, 4.22], [3.43, 5.4, 4.83], [5.25, 7.91, 5.43], [3.44, 1.08, 6.03], [5.26, 3.62, 6.69], [4.36, 6.12, 7.3], [6.19, 8.63, 7.9], [4.35, 1.83, 8.5], [3.43, 4.35, 9.21], [5.3, 6.83, 9.76], [3.53, 0.04, 10.34], [5.14, 2.48, 10.96], [4.34, 5.08, 11.79], [3.58, 7.68, 12.12], [3.16, 3.0, 13.38], [3.88, 0.39, 13.71], [5.59, 7.07, 14.5], [3.93, 4.67, 15.12], [4.83, 2.11, 15.73], [3.86, 8.95, 16.27], [4.79, 6.44, 16.97], [5.72, 3.92, 17.58], [3.9, 1.41, 18.18], [5.7, 8.24, 18.79], [3.89, 5.71, 19.45], [4.79, 3.22, 20.05], [2.96, 0.71, 20.65], [4.8, 7.52, 21.26], [5.73, 5.0, 21.97], [3.86, 2.52, 22.5], [5.67, 9.29, 23.11], [7.96, 4.64, 2.37], [7.06, 7.2, 2.97], [8.02, 0.36, 3.51], [7.1, 2.88, 4.22], [6.17, 5.4, 4.82], [8.0, 7.91, 5.43], [6.18, 1.08, 6.03], [8.0, 3.62, 6.69], [7.1, 6.12, 7.29], [8.93, 8.63, 7.9], [7.09, 1.83, 8.5], [6.16, 4.35, 9.22], [8.04, 6.83, 9.77], [6.24, 0.06, 10.37], [7.88, 2.5, 10.95], [7.09, 5.09, 11.81], [6.32, 7.66, 12.13], [5.87, 2.97, 13.36], [6.61, 0.37, 13.71], [8.35, 7.08, 14.5], [6.68, 4.66, 15.11], [7.57, 2.12, 15.73], [6.61, 8.94, 16.29], [7.54, 6.43, 16.97], [8.46, 3.92, 17.58], [6.64, 1.41, 18.18], [8.45, 8.24, 18.78], [6.64, 5.71, 19.45], [7.53, 3.22, 20.05], [5.71, 0.71, 20.65], [7.55, 7.52, 21.26], [8.48, 5.0, 21.97], [6.6, 2.52, 22.5], [8.42, 9.3, 23.11], [10.7, 4.64, 2.37], [9.81, 7.2, 2.97], [10.77, 0.36, 3.51], [9.84, 2.87, 4.22], [8.91, 5.4, 4.82], [10.74, 7.91, 5.43], [8.93, 1.08, 6.02], [10.74, 3.62, 6.69], [9.85, 6.12, 7.3], [11.68, 8.63, 7.9], [9.83, 1.82, 8.49], [8.89, 4.36, 9.2], [10.79, 6.82, 9.76], [8.98, 0.06, 10.37], [10.56, 2.59, 10.89], [9.83, 5.09, 11.82], [9.07, 7.7, 12.12], [8.61, 2.93, 13.36], [9.33, 0.32, 13.78], [11.08, 7.09, 14.49], [9.43, 4.66, 15.1], [10.32, 2.11, 15.73], [9.36, 8.95, 16.27], [10.28, 6.44, 16.96], [11.21, 3.92, 17.57], [9.38, 1.42, 18.19], [11.2, 8.24, 18.78], [9.38, 5.71, 19.44], [10.28, 3.22, 20.05], [8.45, 0.71, 20.65], [10.29, 7.52, 21.26], [11.22, 5.0, 21.97], [9.35, 2.52, 22.5], [11.16, 9.29, 23.11], [0.92, 1.42, 11.96]], "top_of_the_easiest_route_A": [[3.29, 6.34, 0.62], [2.52, 8.93, 0.95], [0.81, 2.22, 1.76], [1.27, 6.88, 23.72], [2.06, 4.26, 24.53], [2.83, 1.67, 24.85], [6.03, 6.34, 0.62], [5.27, 8.93, 0.95], [3.55, 2.22, 1.76], [4.01, 6.88, 23.72], [4.81, 4.26, 24.53], [5.58, 1.67, 24.85], [8.78, 6.34, 0.62], [8.01, 8.93, 0.95], [6.3, 2.22, 1.76], [6.76, 6.88, 23.72], [7.55, 4.26, 24.53], [8.32, 1.67, 24.85], [11.52, 6.34, 0.62], [10.76, 8.93, 0.95], [9.04, 2.22, 1.76], [9.5, 6.88, 23.72], [10.3, 4.26, 24.53], [11.06, 1.67, 24.85], [2.47, 4.64, 2.36], [1.57, 7.2, 2.97], [2.53, 0.36, 3.51], [1.6, 2.88, 4.21], [0.68, 5.4, 4.82], [2.51, 7.91, 5.43], [0.69, 1.08, 6.02], [2.51, 3.62, 6.68], [1.61, 6.13, 7.29], [3.44, 8.63, 7.9], [1.59, 1.83, 8.48], [0.67, 4.36, 9.2], [2.55, 6.84, 9.76], [0.74, 0.06, 10.32], [2.41, 2.52, 10.86], [1.59, 5.1, 11.8], [0.83, 7.69, 12.12], [0.34, 2.99, 13.36], [1.07, 0.22, 13.84], [2.85, 7.09, 14.49], [1.2, 4.65, 15.09], [2.08, 2.11, 15.76], [1.13, 8.95, 16.28], [2.05, 6.44, 16.97], [2.98, 3.92, 17.58], [1.15, 1.41, 18.2], [2.96, 8.24, 18.79], [1.15, 5.71, 19.45], [2.04, 3.22, 20.05], [0.22, 0.71, 20.66], [2.06, 7.52, 21.26], [2.99, 5.0, 21.97], [1.11, 2.52, 22.51], [2.93, 9.29, 23.11], [5.21, 4.64, 2.37], [4.32, 7.2, 2.97], [5.28, 0.36, 3.51], [4.35, 2.88, 4.21], [3.43, 5.4, 4.82], [5.25, 7.91, 5.42], [3.44, 1.08, 6.02], [5.26, 3.62, 6.69], [4.36, 6.13, 7.3], [6.19, 8.63, 7.9], [4.34, 1.84, 8.49], [3.42, 4.37, 9.18], [5.29, 6.83, 9.77], [3.5, 0.05, 10.33], [5.13, 2.48, 10.96], [4.33, 5.08, 11.8], [3.58, 7.69, 12.12], [3.18, 2.98, 13.36], [3.92, 0.33, 13.79], [5.59, 7.06, 14.5], [3.94, 4.67, 15.12], [4.83, 2.12, 15.73], [3.86, 8.95, 16.27], [4.79, 6.44, 16.97], [5.72, 3.92, 17.58], [3.9, 1.41, 18.19], [5.7, 8.24, 18.79], [3.89, 5.71, 19.45], [4.79, 3.22, 20.05], [2.96, 0.71, 20.66], [4.8, 7.52, 21.26], [5.73, 5.0, 21.97], [3.86, 2.52, 22.51], [5.67, 9.29, 23.11], [7.96, 4.64, 2.37], [7.06, 7.2, 2.97], [8.02, 0.36, 3.51], [7.09, 2.88, 4.21], [6.17, 5.4, 4.82], [7.99, 7.91, 5.43], [6.18, 1.08, 6.02], [8.0, 3.62, 6.69], [7.1, 6.12, 7.3], [8.94, 8.63, 7.89], [7.08, 1.83, 8.5], [6.16, 4.35, 9.22], [8.03, 6.83, 9.76], [6.23, 0.06, 10.36], [7.87, 2.49, 10.96], [7.08, 5.09, 11.8], [6.33, 7.7, 12.12], [5.86, 2.97, 13.36], [6.61, 0.37, 13.72], [8.34, 7.06, 14.5], [6.68, 4.66, 15.12], [7.57, 2.11, 15.73], [6.6, 8.93, 16.31], [7.54, 6.43, 16.98], [8.46, 3.92, 17.58], [6.64, 1.41, 18.18], [8.45, 8.24, 18.79], [6.64, 5.71, 19.45], [7.53, 3.22, 20.05], [5.71, 0.7, 20.65], [7.55, 7.52, 21.26], [8.48, 5.0, 21.97], [6.6, 2.52, 22.51], [8.42, 9.29, 23.11], [10.7, 4.64, 2.36], [9.8, 7.2, 2.97], [10.77, 0.36, 3.51], [9.84, 2.88, 4.21], [8.91, 5.4, 4.82], [10.74, 7.91, 5.42], [8.93, 1.08, 6.02], [10.74, 3.62, 6.68], [9.85, 6.12, 7.3], [11.68, 8.63, 7.89], [9.82, 1.83, 8.49], [8.9, 4.36, 9.21], [10.78, 6.83, 9.76], [8.98, 0.06, 10.37], [10.58, 2.53, 10.9], [9.82, 5.1, 11.81], [9.08, 7.7, 12.12], [8.6, 2.97, 13.36], [9.35, 0.36, 13.73], [11.09, 7.08, 14.5], [9.42, 4.66, 15.12], [10.32, 2.11, 15.72], [9.36, 8.94, 16.29], [10.29, 6.43, 16.96], [11.21, 3.92, 17.58], [9.38, 1.41, 18.19], [11.2, 8.24, 18.79], [9.38, 5.71, 19.45], [10.28, 3.22, 20.05], [8.45, 0.71, 20.66], [10.3, 7.52, 21.26], [11.22, 5.0, 21.97], [9.35, 2.52, 22.51], [11.16, 9.29, 23.11], [1.7, 1.68, 12.58]]}, "run_times": ["search for forms and paths on the learned potential PET-MAD, 16 runs (128 to 161 atoms): 2 to 1,031 s each on 8 vCPUs (AMD EPYC, Intel Xeon).", "search for forms and paths on the learned potential PET-MAD (161 atoms): 1,656 s on 16 vCPUs (AMD EPYC).", "force constants on the learned potential PET-MAD, from which DFT's optimiser starts, 7 runs (160 to 161 atoms): 36 to 110 s each on 8 vCPUs (AMD EPYC, Intel Xeon).", "r²SCAN relaxations of forms, paths and saddles in the DFT code, 8 runs (160 to 161 atoms): 17 to 65 s each on one H100.", "r²SCAN single point, with a search for lower electronic states, in the DFT code, 17 runs (128 to 161 atoms): 40 to 58 s each on one H100.", "PBEsol stresses of the perfect crystal, for its lattice, in the DFT code (1 atoms): 4 s on 16 vCPUs (AMD EPYC).", "PBEsol single point, with a search for lower electronic states, in the DFT code, 8 runs (128 to 161 atoms): 16 to 36 s each on one H100.", "RPBE stresses of the perfect crystal, for its lattice, in the DFT code (1 atoms): 5 s on 16 vCPUs (AMD EPYC).", "RPBE single point, with a search for lower electronic states, in the DFT code, 8 runs (128 to 161 atoms): 16 to 35 s each on one H100.", "r²SCAN relaxations of forms, paths and saddles in the DFT code, 14 runs (128 to 129 atoms): 127 to 3,894 s each on 8 vCPUs (AMD EPYC, AMD EPYC 9755, Intel Xeon).", "r²SCAN single point, with a search for lower electronic states, in the DFT code (128 atoms): 533 s on 16 vCPUs (AMD EPYC).", "PBEsol single point, with a search for lower electronic states, in the DFT code (128 atoms): 125 s on 16 vCPUs (AMD EPYC).", "RPBE single point, with a search for lower electronic states, in the DFT code (128 atoms): 130 s on 16 vCPUs (AMD EPYC)."]}